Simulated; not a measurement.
{"material": "F-43m GaAs(100) on C2/m Al₂O₃(100)", "family": "junctions of semiconductors and insulators", "design": {"substrate": "Al2O3 C2/m", "film": "GaAs", "fit": 1}, "method": "One abrupt interface between two stoichiometric slabs in vacuum, at 0 K, with the film strained to the substrate. Each crystal was relaxed beforehand in r²SCAN+rVV10 in VASP. The learned potential PET-MAD ranked its faces and endings, and with D3 chose the arrangement, and but for a ferromagnet set the film's thinning and inner displacements and each slab's far face, which DFT holds as they are. r²SCAN+rVV10 in our DFT code (PAW, 480 eV, dipole correction) relaxed up to 6 Å on each side of the interface, and the same atoms of each slab alone, for up to three pairs of endings. The values are those of the pair with the highest work of separation less what its two cuts cost in the potential. Band edges are those of the unstrained bulk crystals in HSE06, plus any spin–orbit shift from r²SCAN in VASP, lined up by the atoms' potentials in each slab's middle, and followed to the interface along any field there.", "check_against_measurements": {"summary": "The valence offsets were compared with published measurements on 103 pairs, whatever face was measured, and the conduction offsets on 40, many of them derived from measured gaps. They were 0.91 and 0.93 eV off (root mean square). Half of the valence offsets were within 0.38 eV, but 19 missed by over 1 eV, and the worst by 3.9 eV. Sorted afterwards, those with a face that is said to be made neutral by a partly filled plane, or with a warning of a field, did no better than predicting no change, and those with a gap of over 6 eV were about 1.2 eV off. The work and the dipole are unchecked. About a fifth of the library was added after this comparison: most of its magnets, ordered alloys and semimetals, every crystal of over 24 atoms, and those with Pr, Nd or a noble gas.", "properties": {"valence offset": {"bar": "missed, with a mean error in a change of 0.92 eV, against a bar of 0.35 and 1.76 for predicting no change", "least_change_taken_as_resolved": "0.95 eV"}, "conduction offset": {"bar": "missed, with a mean error in a change of 0.70 eV, against a bar of 0.35 and 1.42 for predicting no change", "least_change_taken_as_resolved": "0.95 eV"}}}, "known_limit": "Where a line on other endings gives only their values, their warnings weren't printed. Such an ending may have a field, charge in its bands, next to no gap or rearranged atoms, as about half of those in a test of junctions did. Our DFT code often warns that a k-mesh, which is shifted off Γ, lacks the crystal's symmetry. For 107 bulk crystals with that warning, the HSE06 gaps were within 0.1 eV of VASP's. Its effect on the slabs is untested.", "warnings": ["GaAs's bare levels, and so the dipole, are those of its partly filled plane, and may be far from a real surface's.", "Nothing tests whether the two crystals would react, or whether this interface could be grown. Other faces, endings or oxygen contents can give very different values."], "substrate": {"formula": "Al2O3", "space_group": "C2/m", "lattice_lengths_A": [11.754, 2.903, 5.61], "face": "(100)", "cells_in_the_ending": 1, "outer_planes_before_relaxing": "AlO₂, Al at 0.9 Å, O₂ at 2.0 Å", "hse06_gap_eV": 6.64, "spin_orbit_coupling_included": false, "bare_ionisation_energy_eV": 7.94, "bare_electron_affinity_eV": 1.3}, "film": {"formula": "GaAs", "space_group": "F-43m", "lattice_lengths_A": [5.65, 5.65, 5.65], "face": "(100)", "cells_in_the_ending": 2, "outer_planes_before_relaxing": "Ga, As₂ at 1.4 Å, Ga₂ at 2.8 Å", "hse06_gap_eV": 1.31, "spin_orbit_coupling_included": true, "bare_ionisation_energy_eV": 4.91, "bare_electron_affinity_eV": 3.6}, "fit": "2 cells of GaAs(100) on 2 of Al₂O₃(100), with [001] along [001], in 32.6 Å² and 112 atoms; the film is strained by +2.8% and −0.7% in the plane and −0.9% along its normal", "values": {"valence_offset_eV": 4.02, "conduction_offset_eV": -1.31, "work_of_separation_J_per_m2": 0.51, "shortest_distance_across_A": 2.12, "interface_dipole_eV": 0.99, "alignment": "straddling (type I), with the lower conduction edge in GaAs and the higher valence edge in GaAs"}, "standard_errors": {}, "definitions": {"valence_offset_eV": "The film's valence edge less the substrate's.", "conduction_offset_eV": "The film's conduction edge less the substrate's.", "work_of_separation_J_per_m2": "The energy to part the interface into two relaxed slabs, with the film still strained.", "shortest_distance_across_A": "The shortest distance between an atom of the substrate and one of the film.", "interface_dipole_eV": "How far joining raises the film's levels against the substrate's, from where a common vacuum level puts them."}, "search": ["the learned potential PET-MAD, with D3's dispersion, relaxed 32 placings of 2 pairs of endings, and has a work of separation of 0.49 J/m² for this one", "Al₂O₃ ends, before relaxing and in one cell of its face, in AlO₂, Al at 0.9 Å, O₂ at 2.0 Å", "GaAs(100) is made neutral by a partly filled outer plane, and ends, before relaxing and in 2 cells of its face, in Ga, As₂ at 1.4 Å, Ga₂ at 2.8 Å"], "other_endings": ["in the same DFT with GaAs ending in As, Ga₂ at 1.4 Å, As₂ at 2.8 Å, which ranks 0.64 J/m² behind: valence offset +1.71 eV, conduction offset −3.63 eV, dipole −0.26 eV and work of separation 0.24 J/m²"], "bonding": "shortest distance across 2.12 Å (Ga–O, the film's atom first); contacts within 1.17 times their covalent radii and 0.7 Å of both atoms' shortest: Ga–O 3.1 per nm² at 2.12 Å", "structure": {"cell_A": [[0.0, 5.61, 0.0], [-5.806, 0.0, 0.0], [0.0, 0.0, 57.6]], "symbols": "O O Al Al O O Al Al O O O O Al Al O O Al Al O O O O Al Al O O Al Al O O O O Al Al O O Al Al O O O O Al Al O O Al Al O O O O Al Al O O Al Al O O O O Al Al O O Al Al O O O O Al Al O O Al Al O O Ga As As Ga Ga As As Ga Ga As As Ga Ga As As Ga Ga As As Ga Ga As As Ga Ga As As Ga Ga As As Ga", "substrate_atoms": 80, "positions_from_the_learned_potential_A": [[-1.45, 1.14, 7.01], [-1.45, 4.31, 7.03], [-2.9, 5.53, 7.27], [-1.45, 2.72, 7.84], [-2.9, 2.7, 8.86], [-2.9, 5.56, 9.08], [-1.45, 5.52, 10.05], [-2.9, 2.8, 10.74], [-1.45, 3.97, 10.83], [-1.45, 1.45, 10.94], [-2.9, 2.64, 12.69], [-0.0, 0.11, 12.82], [-1.45, 1.28, 12.86], [-2.9, 4.16, 13.63], [-1.45, 4.11, 14.61], [-1.45, 1.41, 14.72], [-2.9, 1.36, 15.7], [-1.45, 4.23, 16.47], [-2.9, 5.41, 16.51], [-0.0, 2.88, 16.64], [-1.45, 4.06, 18.39], [-1.45, 1.53, 18.52], [-2.9, 2.71, 18.56], [-1.45, 5.59, 19.33], [-2.9, 5.54, 20.31], [-2.9, 2.83, 20.42], [-1.45, 2.78, 21.4], [-2.9, 0.05, 22.17], [-1.45, 1.23, 22.21], [-1.45, 4.31, 22.34], [-2.91, 5.49, 24.09], [-5.8, 2.97, 24.23], [-1.45, 4.14, 24.26], [-2.92, 1.41, 24.98], [-1.46, 1.36, 25.94], [-1.46, 4.26, 26.14], [-0.01, 4.26, 27.14], [-1.41, 1.46, 27.73], [-0.02, 2.68, 27.91], [-0.03, 0.21, 28.0], [-4.35, 1.14, 7.01], [-4.35, 4.31, 7.03], [-5.81, 5.53, 7.27], [-4.35, 2.72, 7.84], [-5.81, 2.7, 8.86], [-5.8, 5.56, 9.08], [-4.35, 5.52, 10.05], [-5.8, 2.8, 10.74], [-4.35, 3.97, 10.83], [-4.35, 1.45, 10.94], [-5.81, 2.64, 12.69], [-2.9, 0.11, 12.82], [-4.35, 1.28, 12.86], [0.0, 4.16, 13.63], [-4.35, 4.11, 14.61], [-4.35, 1.41, 14.72], [0.0, 1.36, 15.7], [-4.35, 4.23, 16.47], [0.0, 5.41, 16.51], [-2.9, 2.88, 16.64], [-4.35, 4.06, 18.39], [-4.35, 1.53, 18.52], [0.0, 2.71, 18.56], [-4.35, 5.59, 19.33], [0.0, 5.54, 20.31], [0.0, 2.83, 20.42], [-4.35, 2.78, 21.4], [0.0, 0.05, 22.17], [-4.35, 1.23, 22.21], [-4.35, 4.31, 22.34], [-5.8, 5.49, 24.1], [-2.91, 2.97, 24.22], [-4.35, 4.15, 24.26], [-5.79, 1.41, 25.01], [-4.34, 1.36, 26.01], [-4.34, 4.26, 26.17], [-2.89, 4.17, 27.14], [-4.41, 1.46, 27.89], [-2.89, 2.59, 27.96], [-2.86, 0.09, 28.14], [-5.8, 2.64, 50.59], [-1.63, 1.04, 50.5], [-4.16, 4.24, 50.51], [-2.9, 2.64, 49.02], [-5.8, 5.45, 49.0], [-4.34, 1.24, 47.58], [-1.45, 4.04, 47.58], [-5.8, 2.64, 46.19], [-2.9, 5.44, 46.19], [-1.44, 1.24, 44.79], [-4.35, 4.04, 44.79], [-2.9, 2.64, 43.39], [-5.8, 5.44, 43.39], [-4.35, 1.24, 41.99], [-1.44, 4.04, 41.99], [-5.8, 2.64, 40.59], [-2.9, 5.44, 40.59], [-1.44, 1.24, 39.19], [-4.35, 4.04, 39.19], [-2.9, 2.64, 37.79], [-5.8, 5.44, 37.79], [-4.35, 1.24, 36.39], [-1.44, 4.04, 36.39], [-5.8, 2.64, 34.97], [-2.89, 5.44, 34.98], [-1.45, 1.23, 33.6], [-4.35, 4.06, 33.59], [-2.89, 2.66, 32.19], [-0.01, 5.44, 32.15], [-4.48, 1.4, 30.73], [-1.23, 3.79, 30.75], [-2.86, 5.39, 30.19]], "relaxed_positions_A": [[-1.45, 1.14, 7.01], [-1.45, 4.31, 7.03], [-2.9, 5.53, 7.27], [-1.45, 2.72, 7.84], [-2.9, 2.7, 8.86], [-2.9, 5.56, 9.08], [-1.45, 5.52, 10.05], [-2.9, 2.8, 10.74], [-1.45, 3.97, 10.83], [-1.45, 1.45, 10.94], [-2.9, 2.64, 12.69], [0.0, 0.11, 12.82], [-1.45, 1.28, 12.86], [-2.9, 4.16, 13.63], [-1.45, 4.11, 14.61], [-1.45, 1.41, 14.72], [-2.9, 1.36, 15.7], [-1.45, 4.23, 16.47], [-2.9, 5.41, 16.51], [0.0, 2.88, 16.64], [-1.45, 4.06, 18.39], [-1.45, 1.53, 18.52], [-2.9, 2.71, 18.56], [-1.45, 5.59, 19.33], [-2.9, 5.54, 20.31], [-2.9, 2.83, 20.42], [-1.45, 2.78, 21.4], [-2.9, 0.05, 22.17], [-1.45, 1.23, 22.21], [-1.45, 4.31, 22.34], [-2.91, 5.49, 24.09], [-5.8, 2.97, 24.23], [-1.45, 4.14, 24.27], [-2.92, 1.41, 25.0], [-1.47, 1.36, 25.95], [-1.46, 4.26, 26.14], [-0.01, 4.26, 27.15], [-1.42, 1.45, 27.75], [-0.02, 2.67, 27.91], [-0.03, 0.21, 28.0], [-4.35, 1.14, 7.01], [-4.35, 4.31, 7.03], [-5.81, 5.53, 7.27], [-4.35, 2.72, 7.84], [-5.81, 2.7, 8.86], [-5.8, 5.56, 9.08], [-4.35, 5.52, 10.05], [-5.8, 2.8, 10.74], [-4.35, 3.97, 10.83], [-4.35, 1.45, 10.94], [-5.81, 2.64, 12.69], [-2.9, 0.11, 12.82], [-4.35, 1.28, 12.86], [0.0, 4.16, 13.63], [-4.35, 4.11, 14.61], [-4.35, 1.41, 14.72], [0.0, 1.36, 15.7], [-4.35, 4.23, 16.47], [0.0, 5.41, 16.51], [-2.9, 2.88, 16.64], [-4.35, 4.06, 18.39], [-4.35, 1.53, 18.52], [0.0, 2.71, 18.56], [-4.35, 5.59, 19.33], [0.0, 5.54, 20.31], [0.0, 2.83, 20.42], [-4.35, 2.78, 21.4], [0.0, 0.05, 22.17], [-4.35, 1.23, 22.21], [-4.35, 4.31, 22.34], [-5.8, 5.49, 24.1], [-2.91, 2.97, 24.22], [-4.35, 4.14, 24.28], [-5.79, 1.41, 25.02], [-4.34, 1.36, 26.02], [-4.35, 4.26, 26.16], [-2.89, 4.18, 27.14], [-4.4, 1.45, 27.91], [-2.89, 2.6, 27.96], [-2.87, 0.1, 28.13], [-5.8, 2.65, 50.63], [-1.63, 1.04, 50.54], [-4.16, 4.25, 50.54], [-2.9, 2.64, 49.05], [-5.8, 5.45, 49.04], [-4.34, 1.24, 47.61], [-1.45, 4.04, 47.61], [-5.8, 2.64, 46.22], [-2.9, 5.45, 46.22], [-1.45, 1.24, 44.82], [-4.35, 4.05, 44.82], [-2.9, 2.64, 43.42], [-5.8, 5.45, 43.42], [-4.35, 1.24, 42.02], [-1.45, 4.05, 42.02], [-5.8, 2.64, 40.62], [-2.9, 5.45, 40.62], [-1.45, 1.24, 39.22], [-4.35, 4.05, 39.22], [-2.9, 2.64, 37.82], [-5.8, 5.45, 37.82], [-4.35, 1.24, 36.42], [-1.45, 4.05, 36.42], [-5.8, 2.64, 35.01], [-2.9, 5.45, 35.02], [-1.45, 1.23, 33.63], [-4.35, 4.06, 33.62], [-2.88, 2.67, 32.23], [-0.02, 5.44, 32.2], [-4.46, 1.38, 30.75], [-1.24, 3.81, 30.76], [-2.85, 5.38, 30.23]], "largest_force_eV_per_A": 0.05}, "run_times": ["structure search with the learned potential PET-MAD and D3 (112 atoms): 217 s on 16 vCPUs (AMD EPYC).", "r²SCAN+rVV10 potentials and edges of a bulk crystal in our DFT code, 2 runs (2 to 10 atoms): 5 to 9 s each on 16 vCPUs (Intel Xeon).", "HSE06 band edges of a bulk crystal in our DFT code, 2 runs (2 to 10 atoms): 11 to 27 s each on 16 vCPUs (Intel Xeon).", "r²SCAN+rVV10 relaxation of a slab in our DFT code, 5 runs (32 to 112 atoms): 39 to 482 s each on 16 vCPUs (AMD EPYC, Intel Xeon).", "r²SCAN+rVV10 single point of a slab in our DFT code, 5 runs (32 to 112 atoms): 14 to 132 s each on 16 vCPUs (AMD EPYC)."]}